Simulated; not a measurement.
{"formula": "LiCoPtS4", "space_group": "Imma", "property": "orbital make-up of the electronic states", "method": {"name": "r²SCAN, with Löwdin's projections of the states", "program": "our DFT code", "known_error": "In our tests on 61 crystals, our DFT code and VASP agreed within 0.05 eV on a centre and 1 point on a share nine times in ten, but another choice of orbitals often changes a share by 10 to 60% of itself, and typically moves a centre by 0.1 eV, or by 0.3 for an early metal's d and 0.7 for a metal's p."}, "notes": ["Our DFT code projects the states on free atoms' orbitals, made orthogonal by Löwdin's method, and our own script averages over energy, so counts and shares are approximate.", "A shell's centre is the mean energy of the middle 80% of its filled states, over all its element's atoms, and its marks are the means around their 10% and 90% points. Its count includes its share of the bonds, so a formally empty shell has one too.", "Energies are from the valence-band top, and states are counted down to −12 eV, or −17 for S 3p. A shell may have gaps between its marks, so its centre is a mean and needn't be a level. Weight in a distant band can pull a mark far out, and the centre too.", "The shares of the highest filled and the lowest empty state are means over any states that are degenerate with them. Those within 0.3 eV can differ, since a flatter band nearby can outweigh that state.", "The rest of the states lies in shells that aren't named, such as most elements' outer s, or in no orbital, as between the atoms. Most metals' empty p shells aren't projected on, so their neighbours' counts and shares take in part of that weight.", "These states are calculated without spin–orbit coupling, which would split Pt 5d."], "structure": {"cell": {"a": 6.82, "b": 7.138, "c": 9.866}, "sites": [["Li", "4e", 0, 0.25, 0.6359], ["Co", "4c", 0.25, 0.25, 0.25], ["Pt", "4a", 0, 0, 0], ["S", "8h", 0, 0.0382, 0.2412], ["S", "8i", 0.2299, 0.25, 0.0207]], "relaxed_in": "r²SCAN", "starting_structure": "a guess, made by putting other elements into another crystal's structure, and relaxing or resizing it with learned potentials"}, "values": {"filled_shells": {"Co 3d": {"electrons_per_atom": 7.6, "centre_eV": -1.37, "lower_mark_eV": -3.7, "upper_mark_eV": -0.3}, "Pt 5d": {"electrons_per_atom": 8.2, "centre_eV": -3.9, "lower_mark_eV": -6.0, "upper_mark_eV": -1.4}, "S 3p": {"electrons_per_atom": 4.6, "centre_eV": -3.19, "lower_mark_eV": -5.9, "upper_mark_eV": -0.6}}, "shares_within_0.3_eV_of_the_valence_band_top_percent": {"S 3p": 52, "Co 3d": 43, "Pt 5d": 3, "the rest": 2}, "shares_within_0.3_eV_of_the_conduction_band_bottom_percent": {"S 3p": 49, "Pt 5d": 31, "Co 3d": 7, "the rest": 13}, "shares_of_the_highest_filled_state_percent": {"S 3p": 77, "Co 3d": 17, "Pt 5d": 4, "the rest": 2}, "shares_of_the_lowest_empty_state_percent": {"S 3p": 47, "Pt 5d": 34, "Co 3d": 5, "the rest": 15}}, "ground_state": {"method": "r²SCAN", "program": "our DFT code", "energy_above_hull_meV_per_atom": 0, "magnetic_order": "none"}, "notes_on_the_results": {"notes": ["The remaining notes are on the crystal's structure and ground state.", "At its size, the gap in r²SCAN is typically 20 to 40% too narrow, by our tests, and can be under half the real one."]}, "run_times": {"this_property": ["Our DFT code, r²SCAN single point with density of states (14 atoms, 5×5×5 k-mesh, 10×10×10 k-mesh for the density of states): 11 s on 16 vCPUs (AMD EPYC)."]}}